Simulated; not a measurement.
{"formula": "Hf3Pd12Ag", "space_group": "P4/mmm", "property": "Bader charges", "method": {"name": "r²SCAN, with Bader's analysis of the density", "program": "our DFT code", "known_error": "In our tests on over 100 crystals, our DFT code's and VASP's mean charges of an element differed by 0.01 e in the median, and by about 0.3 e at most, in perchlorates, where our DFT code's match a calculation with all the electrons."}, "notes": ["Sites are numbered by element in the order of the structure's list, and are given only where an element's atoms differ by 0.05 e or more.", "A Bader charge is not an oxidation state: in a salt it's usually smaller, and in an alloy it also counts how the atoms share the space.", "Our own script averages the atoms' charges, and gives any maximum of the density on a bond between two like atoms of a non-metal or metalloid to those atoms.", "Electrons between the atoms, as in an electride, count as an atom's unless the density has a maximum there.", "The values leave out spin–orbit coupling."], "structure": {"cell": {"a": 3.973, "c": 15.956}, "sites": [["Hf", "1a", 0, 0, 0], ["Hf", "2g", 0, 0, 0.254], ["Pd", "1c", 0.5, 0.5, 0], ["Pd", "1d", 0.5, 0.5, 0.5], ["Pd", "2h", 0.5, 0.5, 0.2474], ["Pd", "4i", 0, 0.5, 0.1239], ["Pd", "4i", 0, 0.5, 0.3714], ["Ag", "1b", 0, 0, 0.5]], "relaxed_in": "r²SCAN", "starting_structure": "a guess, made by putting other elements into another crystal's structure, and relaxing or resizing it with learned potentials"}, "values": {"mean_charges_e": {"Hf": 1.85, "Pd": -0.47, "Ag": 0.11}, "charges_of_unlike_sites_e": {"Pd1": -0.59, "Pd2": -0.14, "Pd3": -0.56, "Pd4": -0.58, "Pd5": -0.37}, "mean_basin_volumes_Å3": {"Hf": 12.3, "Pd": 16.6, "Ag": 15.7}}, "ground_state": {"method": "r²SCAN", "program": "our DFT code", "energy_above_hull_meV_per_atom": 0, "magnetic_order": "none"}, "run_times": {"this_property": ["Our DFT code, r²SCAN single point with Bader charges (16 atoms, 864 k-points): 46 s on 16 vCPUs (Intel Xeon)."]}}